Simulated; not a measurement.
{"formula": "ZnGaCr4S8", "space_group": "F-43m", "property": "magnetic ground state among collinear orders", "method": {"name": "r²SCAN", "program": "dft", "known_error": "On metals of V to Ni other than oxides and halides in our tests, it told rightly whether a magnet has a net moment or is an antiferromagnet in 82 of 96, made strong magnets' net moments 14% too large on average, and gave moments to 13 of 22 that have no magnetic order. Its competing phases and elements may have used any of our builds. Put on one zero, their energies agreed within 0.13 meV per atom in nine of ten, but about one magnetic run in fifty ended in another state."}, "notes": ["The moments are spins alone, and a site's is that within a sphere whose radius is about 0.4 of its atom's shortest bond.", "A label such as S1 counts that element's sites, in the structure's order.", "The polarisation is averaged over about 0.1 eV.", "Moments that are too large can reverse the polarisation's sign, as they do in iron.", "In our tests r²SCAN made most magnetic metals' net moments too large, a few by over half. A weak moment can be several times too large, and even a large one may not be real.", "Without a U, r²SCAN can turn an insulating sulfide or selenide with moments into a metal, as r²SCAN did GaV₄S₈ in our tests, though most such metals had no gap in HSE06 either."], "caution": "Some of these results are doubtful; see the notes after them.", "structure": {"cell": {"a": 10.022}, "sites": [["Zn", "4a", 0, 0, 0], ["Ga", "4c", 0.25, 0.25, 0.25], ["Cr", "16e", 0.6268, 0.6268, 0.6268], ["S", "16e", 0.3837, 0.3837, 0.3837], ["S", "16e", 0.866, 0.866, 0.866]], "relaxed_in": "r²SCAN", "starting_structure": "a guess, made by putting other elements into another crystal's structure, and relaxing or resizing it with learned potentials"}, "values": {"magnetic_order": "ferromagnetic", "kind_of_order_is_decided_in_this_method": true, "net_moment_μB_per_formula_unit": 12.29, "magnetisation_T": 0.57, "site_moments_μB": {"Cr": 2.83, "S1": -0.05, "S2": -0.06}, "spin_polarisation_at_fermi_level_percent": 71, "list_of_orders": [{"order": "parallel spins", "energy_meV_per_magnetic_atom": 0}, {"order": "spins opposed in 2/3 of the Cr–Cr pairs at 3.49 Å, none at 3.59 Å and 2/3 at 6.14 Å", "energy_meV_per_magnetic_atom": 26}, {"order": "spins opposed in half of the Cr–Cr pairs at 3.49 Å, none at 3.59 Å and half at 6.14 Å", "energy_meV_per_magnetic_atom": 26}, {"order": "spins opposed in 2/3 of the Cr–Cr pairs at 3.49 Å, 2/3 at 3.59 Å and 2/3 at 6.14 Å", "energy_meV_per_magnetic_atom": 45}]}, "ground_state": {"method": "r²SCAN", "program": "dft", "energy_above_hull_meV_per_atom": 17}, "notes_on_the_results": {"notes": ["By their coarse meshes of k-points, the list's energies can be several meV off.", "This is the lowest state found from seven collinear starts. The list's distances and energies, per Cr, are from rougher runs with fewer k-points, on the structure relaxed from parallel spins. With the two compared states relaxed and with the full k-points, the best other state lies 20 meV per Cr higher. The list leaves out further states, from +49 up.", "The ground state's Fermi level lies about 1.3 eV above a gap of about 0.4 eV, with 1 electron between them for every 14 atoms. It isn't a half-metal: the majority spin has a gap of 1.41 eV, but the Fermi level lies 0.27 eV above it."]}}